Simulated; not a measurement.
{"formula": "LaIr2SnSb", "space_group": "P4/nmm", "property": "Bader charges", "method": {"name": "r²SCAN, with Bader's analysis of the density", "program": "our DFT code", "known_error": "In our tests on over 100 crystals, our DFT code's and VASP's mean charges of an element differed by 0.01 e in the median, and by about 0.3 e at most, in perchlorates, where our DFT code's match a calculation with all the electrons."}, "notes": ["Sites are numbered by element in the order of the structure's list, and are given only where an element's atoms differ by 0.05 e or more.", "A Bader charge is not an oxidation state: in a salt it's usually smaller, and in an alloy it also counts how the atoms share the space.", "Our own script averages the atoms' charges, and gives any maximum of the density on a bond between two like atoms of a non-metal or metalloid to those atoms.", "Electrons between the atoms, as in an electride, count as an atom's unless the density has a maximum there.", "The values leave out spin–orbit coupling."], "values": {"mean_charges_e": {"La": 1.62, "Ir": -1.21, "Sn": 0.49, "Sb": 0.32}, "charges_of_unlike_sites_e": {"Ir1": -0.88, "Ir2": -1.55}, "mean_basin_volumes_Å3": {"La": 21.7, "Ir": 24.0, "Sn": 18.7, "Sb": 20.1}}, "structure": {"origin_choice": 2, "cell": {"a": 4.434, "c": 11.035}, "sites": [["La", "2c", 0.25, 0.25, 0.2518], ["Ir", "2a", 0.75, 0.25, 0], ["Ir", "2c", 0.25, 0.25, 0.6351], ["Sn", "2b", 0.75, 0.25, 0.5], ["Sb", "2c", 0.25, 0.25, 0.8668]], "relaxed_in": "r²SCAN", "starting_structure": "a guess, made by putting other elements into another crystal's structure, and relaxing or resizing it with learned potentials"}, "ground_state": {"method": "r²SCAN", "program": "our DFT code", "energy_above_hull_meV_per_atom": 0, "magnetic_order": "none"}, "run_times": {"this_property": ["Our DFT code, r²SCAN single point with Bader charges (10 atoms, 384 k-points): 29 s on 4 vCPUs (AMD EPYC)."]}}